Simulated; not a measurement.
{"formula": "La2Cr2Si2N", "space_group": "C2/m", "property": "altermagnetism and spin splitting", "method": {"name": "r²SCAN", "program": "dft", "known_error": "Its classing of a given order agreed with a second analysis for all 137 antiferromagnets in our tests, so it is as sure as the calculated order and structure."}, "notes": ["These values belong to the calculated collinear order, which may well not be the real one, and another order would have others.", "The remaining notes are on the crystal's structure and ground state.", "r²SCAN can give a metal moments that are too large, or that the real one lacks, and can choose the wrong order."], "caution": "The crystal's structure or ground state is in some doubt; see the notes after the results.", "structure": {"cell": {"a": 11.324, "b": 3.976, "c": 7.393, "beta": 128.48}, "sites": [["La", "4i", 0.4319, 0, 0.7133], ["Cr", "4i", 0.2021, 0, 0.0799], ["Si", "4i", 0.137, 0, 0.681], ["N", "2a", 0, 0, 0]], "relaxed_in": "r²SCAN", "starting_structure": "a guess, made by putting other elements into a known structure and scaling its cell"}, "values": {"is_altermagnet": false, "largest_spin_moment_within_a_sphere_μB": 2.4}, "ground_state": {"method": "r²SCAN", "program": "dft", "energy_above_hull_meV_per_atom": 34, "magnetic_order": "antiferromagnetic"}, "notes_on_the_results": {"notes": ["In the calculated order, spins are opposed in all of the Cr–Cr pairs at 2.85 Å and in all at 3.95 Å. The real crystal's pattern can be another.", "It isn't an altermagnet, since an inversion takes one spin's atoms to the other's, which makes the two spins' bands the same at every k-point. None of the orders that were searched is one.", "The remaining notes are on the crystal's structure and ground state.", "The crystal's relaxation moved far from the starting structure."]}}